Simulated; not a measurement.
{"property": "how strain changes a point defect's energies", "host": "β-Ga2O3", "formula": "Ga2O3", "defect": "Fe on a site of Ga paired with Ge on a site of Ga", "symbol": "Fe_Ga–Ge_Ga", "method": "Plane-wave PAW DFT, in a supercell of 170 sites with one k-point away from Γ, Gaussian smearing of 0.01 eV and no symmetry, at 0 K and without vibrations, dispersion or spin–orbit coupling. Each charge starts from its own lowest site, structure and spin, which a search of many sites, rebonded shapes and random moves had found in r²SCAN and HSE06, without strain and with an older build. HSE06 relaxed the atoms to 0.005 eV/Å without strain, and to 0.01 at each strain of the series. DD-r²SCAN and r²SCAN each moved the atoms again, without strain. Each method has its own lattice and elastic constants, and its cutoff's middle is 510 eV in HSE06, 570 eV in DD-r²SCAN and 570 eV in r²SCAN. DD-r²SCAN is a dielectric-dependent global hybrid on r²SCAN, whose 26.5% of exact exchange is the inverse of r²SCAN's optical permittivity. G₀W₀ gives only the slope of the host's gap, on r²SCAN's orbitals and lattice and among 4×2×2 k-points, and warned that its gap or screening isn't converged. Each relaxed cell was searched for lower electronic states, with an open shell's net spin held. A strained one starts from the unstrained structure and magnetic order, so another form may come lower under strain. Dipoles come from the stress less the perfect supercell's, averaged over the defect's own symmetry. Charged formation energies have Kumagai and Oba's correction, with r²SCAN's static permittivity and its slope in the strain. Their dipoles take the band edge's own slope, in place of the program's estimated offset.", "known_error": "Against measurements, and as a share of their mean size, HSE06 missed the volumes of 12 dopants in Si, Ge, GaAs and diamond by 20% on average, the pressure shifts of 16 levels in Si, Ge, GaAs and InP by 19%, and the traceless dipoles of 6 defects in Si and diamond by 26%, with every clear sign right. Most of those levels' shifts are largely the band's own. No other host was checked, and so no oxide or nitride.", "definitions": "Strain and stress are positive in tension. The conventional cell's a lies along x and its b in the plane of x and y, and tensors are listed as xx, yy, zz, yz, xz and xy. The elastic dipole is minus the formation energy's slope in the strain, with the atoms' chemical potentials fixed. The relaxation volume is that energy's slope in the pressure, where 1 Å³ is 6.24 meV/GPa. It's the crystal's change of volume at a fixed number of sites. An atom's listed neighbours are only its nearest, and may leave out bonds that are over about a tenth longer. A charged defect's values depend on where its electrons go, and have the Fermi level tied to the valence band's top unless they name the conduction band. Where a strain splits either edge, dipoles and slopes take its mean, while the series takes the highest valence state and the lowest conduction one. Under biaxial strain the crystal is a film on the named plane with a free face, and under uniaxial stress a bar along the named direction with free sides, both by linear elasticity. The values hold only for the printed form and its copies under the host's symmetry. Any form on an unlike site or along an unlike bond wasn't strained, though it can lie close in energy and have slopes of the other sign.", "notes": ["At the charge +2: In the search this pair lay above its separated parts at every Fermi level, so it isn't bound, and would last only while they can't move.", "All the methods share a supercell and k-point that needn't have the host's symmetry. Where an unpaired electron has nearly equal orbitals to choose from, that can pick one or turn the dipole."], "host_crystal": {"space_group": "C2/m", "a_b_c_Å": {"HSE06": [12.279, 3.042, 5.808], "DD-r²SCAN": [12.163, 3.017, 5.77], "r²SCAN": [12.256, 3.04, 5.809]}, "β_in_HSE06_degrees": 103.8, "volume_per_atom_Å3": {"HSE06": 10.53, "DD-r²SCAN": 10.28, "r²SCAN": 10.51}, "bulk_modulus_GPa": {"HSE06": 181, "DD-r²SCAN": 197, "r²SCAN": 181}, "elastic_constants_in_HSE06_GPa": {"C11": 246, "C12": 127, "C13": 135, "C15": -19, "C22": 357, "C23": 81, "C25": 14, "C33": 358, "C35": 8, "C44": 52, "C46": 18, "C55": 76, "C66": 99}, "band_gap_eV": {"HSE06": 4.19, "DD-r²SCAN": 5.74, "r²SCAN": 3.02}, "gap_under_pressure_meV_per_GPa": {"HSE06": 46.3, "DD-r²SCAN": 44.7, "r²SCAN": 45.0, "G₀W₀": 53.8}, "dipole_to_add_per_unit_charge_for_the_conduction_band_in_HSE06_eV": [8.4, 7.8, 9.0, 0.0, -0.6, 0.0]}, "states": [{"charge": 2, "net_spin_μB": 4, "structure_in_HSE06": {"point_group_within_0.04_Å": "1", "in_words": "One Ge has 4 O at 1.75 to 1.77 Å, and lies on a site of Ga, which in the perfect crystal has 4 neighbours at a mean 1.84 Å. One Fe has 5 O at 1.83 to 1.95 Å, and lies on a site of Ga, which in the perfect crystal has 6 neighbours at a mean 2.00 Å. The largest moments, in μB, are 3.54 on Fe and 0.21 on O.", "nearest_atoms_Å": ["Fe 0.76 -0.80 -1.38", "Ge -0.76 0.80 1.38", "O -0.30 0.78 3.06", "O -1.69 -0.66 1.06", "O -1.70 2.25 1.09", "O 0.54 0.82 0.17", "O 1.02 0.67 -2.44", "O -1.09 -0.76 -1.66", "O 2.55 -0.72 -0.76", "O 1.09 -2.30 -2.55", "O 0.58 -2.17 0.00"]}, "Bader_charges_and_volumes_in_HSE06": "Ge +2.52 e and 7.4 Å³; Fe +2.03 e and 7.0 Å³; the perfect host's Ga +2.01 e and 7.7 Å³; the perfect host's O -1.34 e and 12.4 Å³", "elastic_dipole_eV": {"HSE06": [-3.6, -0.1, -0.5, 3.0, 0.6, 0.4], "r²SCAN": [-3.8, -0.3, -0.3, 2.8, 0.3, 0.3]}, "relaxation_volume_Å3": {"HSE06": -1.5, "DD-r²SCAN": -1.3, "r²SCAN": -1.6}, "relaxation_volume_with_the_Fermi_level_at_the_conduction_band_Å3": {"HSE06": 13.3, "DD-r²SCAN": 13.1, "r²SCAN": 12.8}, "slopes_of_the_formation_energy": {"meV_per_%_of_biaxial_strain": {"(0 0 1)": {"HSE06": 33, "DD-r²SCAN": 28, "r²SCAN": 39}}, "meV_per_%_of_strain_under_uniaxial_stress": {"[1 0 0]": {"HSE06": 32, "DD-r²SCAN": 32, "r²SCAN": 35}}}}, {"charge": 1, "net_spin_μB": 5, "structure_in_HSE06": {"point_group_within_0.04_Å": "1", "in_words": "One Ge has 4 O at 1.75 to 1.77 Å, and lies on a site of Ga, which in the perfect crystal has 4 neighbours at a mean 1.84 Å. One Fe has 6 O at 1.93 to 2.22 Å, and lies on a site of Ga, which in the perfect crystal has 6 neighbours at a mean 2.00 Å. The largest moments, in μB, are 4.24 on Fe, 0.16 on O, 0.14 on O and 0.11 on O.", "nearest_atoms_Å": ["Fe 0.74 -0.78 -1.39", "Ge -0.75 0.78 1.38", "O -0.30 0.78 3.08", "O -1.69 -0.69 1.10", "O -1.69 2.24 1.10", "O 0.54 0.79 0.17", "O 1.09 -2.30 -2.52", "O 1.06 0.80 -2.49", "O -1.20 -0.75 -1.66", "O 2.65 -0.72 -0.64", "O 0.60 -2.28 0.08"]}, "Bader_charges_and_volumes_in_HSE06": "Ge +2.51 e and 7.5 Å³; Fe +1.97 e and 7.6 Å³", "elastic_dipole_eV": {"HSE06": [1.2, 1.0, 0.7, -0.2, 1.0, -0.1], "DD-r²SCAN": [1.4, 1.4, 0.9, 1.1, -0.1], "r²SCAN": [1.0, 1.1, 1.0, -0.1, 0.8, -0.1]}, "relaxation_volume_Å3": {"HSE06": 0.9, "DD-r²SCAN": 1.0, "r²SCAN": 0.9}, "relaxation_volume_with_the_Fermi_level_at_the_conduction_band_Å3": {"HSE06": 8.3, "DD-r²SCAN": 8.2, "r²SCAN": 8.1}, "slopes_of_the_formation_energy": {"meV_per_%_of_biaxial_strain": {"(0 0 1)": {"HSE06": -18, "DD-r²SCAN": -24, "r²SCAN": -16}}, "meV_per_%_of_strain_under_uniaxial_stress": {"[1 0 0]": {"HSE06": -10, "DD-r²SCAN": -10, "r²SCAN": -6}}}}, {"charge": 0, "net_spin_μB": 4, "structure_in_HSE06": {"point_group_within_0.04_Å": "1", "in_words": "One Ge has 4 O at 1.73 to 1.78 Å, and lies on a site of Ga, which in the perfect crystal has 4 neighbours at a mean 1.84 Å. One Fe has 6 O at 2.00 to 2.20 Å, and lies on a site of Ga, which in the perfect crystal has 6 neighbours at a mean 2.00 Å. The largest moments, in μB, are 3.63 on Fe.", "nearest_atoms_Å": ["Ge -0.05 -0.78 -1.46", "Fe 0.05 0.78 1.46", "O 0.46 -0.88 0.19", "O -1.01 -2.23 -1.77", "O -0.98 0.70 -1.72", "O 1.24 -0.76 -2.69", "O -1.92 0.75 1.10", "O 0.48 2.40 0.26", "O 2.01 0.75 2.19", "O -0.08 2.42 2.92", "O -0.09 -0.89 2.89"]}, "Bader_charges_and_volumes_in_HSE06": "Ge +2.51 e and 7.5 Å³; Fe +1.48 e and 9.1 Å³", "elastic_dipole_eV": {"HSE06": [4.2, 5.2, 3.5, 0.2, 0.8, 0.2], "DD-r²SCAN": [4.4, 5.9, 3.9, 0.2, 0.8, 0.2], "r²SCAN": [3.9, 5.3, 3.2, 0.2, 0.7, 0.2]}, "relaxation_volume_Å3": {"HSE06": 3.8, "DD-r²SCAN": 3.9, "r²SCAN": 3.7}, "slopes_of_the_formation_energy": {"meV_per_%_of_biaxial_strain": {"(0 0 1)": {"HSE06": -74, "DD-r²SCAN": -80, "r²SCAN": -73}}, "meV_per_%_of_strain_under_uniaxial_stress": {"[1 0 0]": {"HSE06": -18, "DD-r²SCAN": -17, "r²SCAN": -15}}}}], "levels": [{"transition": "(+2/+1)", "above_the_valence_band_eV": {"HSE06": 0.37, "DD-r²SCAN": 0.68, "r²SCAN": 0.22}, "growth_of_its_distance_from_the_valence_band_meV_per_GPa": {"HSE06": 15, "DD-r²SCAN": 14, "r²SCAN": 16}, "growth_of_its_distance_from_the_conduction_band_meV_per_GPa": {"HSE06": 31, "DD-r²SCAN": 30, "r²SCAN": 29}}, {"transition": "(+1/0)", "notes": ["These charges' lowest forms are different centres, on unlike sites, along unlike axes or with their parts exchanged. So this level and its shifts hold only if the defect can move from one to the other."], "above_the_valence_band_eV": {"HSE06": 3.29, "DD-r²SCAN": 4.18, "r²SCAN": 2.74}, "growth_of_its_distance_from_the_valence_band_meV_per_GPa": {"HSE06": 18, "DD-r²SCAN": 18, "r²SCAN": 17}, "growth_of_its_distance_from_the_conduction_band_meV_per_GPa": {"HSE06": 28, "DD-r²SCAN": 27, "r²SCAN": 28}}], "agreement_of_the_methods": "Each of the defect's volumes and slopes has 3 methods. Of the 15 that aren't close to zero, they agree on every sign, and their range is a median 10% of the largest size. They agree on the order of the charges' volumes.", "series_in_HSE06": {"hydrostatic_pressure": {"volume_change_%": [-1.5, 0.0, 1.5], "pressure_GPa": [2.8, 0.0, -2.63], "band_gap_eV": [4.316, 4.19, 4.065], "charge_+2": {"change_in_formation_energy_meV": [-25, 0, 21], "the_same_at_the_conduction_band_meV": [227, 0, -229], "mean_distance_from_Ge_to_its_4_nearest_O_Å": [1.754, 1.759, 1.763], "mean_distance_from_Fe_to_its_5_nearest_O_Å": [1.89, 1.897, 1.905]}, "charge_+1": {"change_in_formation_energy_meV": [16, 0, -17], "the_same_at_the_conduction_band_meV": [142, 0, -142], "mean_distance_from_Ge_to_its_4_nearest_O_Å": [1.756, 1.761, 1.765], "mean_distance_from_Fe_to_its_5_nearest_O_Å": [1.989, 1.998, 2.007]}, "charge_0": {"change_in_formation_energy_meV": [64, 0, -66], "mean_distance_from_Ge_to_its_4_nearest_O_Å": [1.756, 1.76, 1.765], "mean_distance_from_Fe_to_its_6_nearest_O_Å": [2.102, 2.114, 2.126]}, "(+2/+1)_above_the_valence_band_eV": [0.408, 0.367, 0.329], "(+1/0)_between_different_centres_above_the_valence_band_eV": [3.339, 3.29, 3.241]}, "biaxial_strain_on_(0 0 1)": {"strain_%": [-2.0, -1.0, 0.0, 1.0, 2.0], "stress_GPa": [-7.17, -3.62, 0.0, 3.62, 7.17], "volume_change_per_unit_strain": 1.39, "band_gap_eV": [4.386, 4.293, 4.19, 4.038, 3.861], "rise_of_the_valence_top_beyond_its_mean_slope_meV": [-2, -1, 0, 41, 98], "charge_+2": {"change_in_formation_energy_meV": [-75, -35, 0, 110, 246], "the_same_at_the_conduction_band_meV": [317, 171, 0, -194, -413], "mean_distance_from_Ge_to_its_4_nearest_O_Å": [1.752, 1.755, 1.759, 1.763, 1.767], "mean_distance_from_Fe_to_its_5_nearest_O_Å": [1.884, 1.891, 1.897, 1.904, 1.911]}, "charge_+1": {"change_in_formation_energy_meV": [33, 18, 0, 21, 56], "the_same_at_the_conduction_band_meV": [229, 121, 0, -131, -273], "mean_distance_from_Ge_to_its_4_nearest_O_Å": [1.754, 1.757, 1.761, 1.765, 1.769], "mean_distance_from_Fe_to_its_5_nearest_O_Å": [1.982, 1.99, 1.998, 2.007, 2.016]}, "charge_0": {"change_in_formation_energy_meV": [136, 71, 0, -77, -160], "mean_distance_from_Ge_to_its_4_nearest_O_Å": [1.753, 1.756, 1.76, 1.764, 1.769], "mean_distance_from_Fe_to_its_6_nearest_O_Å": [2.092, 2.103, 2.114, 2.125, 2.137]}, "(+2/+1)_above_the_valence_band_eV": [0.474, 0.419, 0.367, 0.278, 0.178], "(+1/0)_between_different_centres_above_the_valence_band_eV": [3.394, 3.343, 3.29, 3.192, 3.074]}, "uniaxial_stress_along_[1 0 0]": {"strain_%": [-1.0, 0.0, 1.0], "stress_GPa": [-1.6, 0.0, 1.59], "volume_change_per_unit_strain": 0.39, "band_gap_eV": [4.221, 4.19, 4.157], "charge_+2": {"change_in_formation_energy_meV": [-34, 0, 33], "the_same_at_the_conduction_band_meV": [28, 0, -33], "mean_distance_from_Ge_to_its_4_nearest_O_Å": [1.758, 1.759, 1.76], "mean_distance_from_Fe_to_its_5_nearest_O_Å": [1.895, 1.897, 1.9]}, "charge_+1": {"change_in_formation_energy_meV": [9, 0, -8], "the_same_at_the_conduction_band_meV": [40, 0, -42], "mean_distance_from_Ge_to_its_4_nearest_O_Å": [1.76, 1.761, 1.761], "mean_distance_from_Fe_to_its_5_nearest_O_Å": [1.995, 1.998, 2.001]}, "charge_0": {"change_in_formation_energy_meV": [17, 0, -18], "mean_distance_from_Ge_to_its_4_nearest_O_Å": [1.76, 1.76, 1.761], "mean_distance_from_Fe_to_its_6_nearest_O_Å": [2.112, 2.114, 2.116]}, "(+2/+1)_above_the_valence_band_eV": [0.41, 0.367, 0.325], "(+1/0)_between_different_centres_above_the_valence_band_eV": [3.298, 3.29, 3.28]}}, "run_times": ["HSE06 relaxation and search for lower states of the perfect supercell, in the DFT code (170 atoms): 29 s on one H200.", "HSE06 relaxation and search for lower states, in the DFT code, 3 runs (170 atoms): 32 to 58 s each on one H100.", "HSE06 relaxations and searches for lower states under strain of the perfect supercell, in the DFT code, 2 runs (170 atoms): 53 to 57 s each on one H200.", "HSE06 relaxations and searches for lower states under strain of the perfect supercell, in the DFT code (170 atoms): 91 s on one H100.", "HSE06 relaxations and searches for lower states under strain, in the DFT code, 3 runs (170 atoms): 207 to 321 s each on one H100.", "DD-r²SCAN relaxation and search for lower states of the perfect supercell, in the DFT code (170 atoms): 42 s on one H200.", "DD-r²SCAN relaxation and search for lower states, in the DFT code, 3 runs (170 atoms): 41 to 84 s each on one H100.", "r²SCAN relaxation and search for lower states of the perfect supercell, in the DFT code (170 atoms): 139 s on 8 vCPUs (AMD EPYC).", "r²SCAN relaxation and search for lower states, in the DFT code, 3 runs (170 atoms): 315 to 833 s each on 8 vCPUs (AMD EPYC 9755)."]}